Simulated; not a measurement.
{"material": "R-3m Bi₂GeTe₄(0001) on Fm-3m LaN(100)", "family": "junctions of semiconductors and insulators", "design": {"substrate": "LaN", "film": "Bi2GeTe4", "fit": 1}, "method": "One abrupt interface between two stoichiometric slabs in vacuum, at 0 K, with the film strained to the substrate. Indices are on the axes of each space group's standard setting. Each crystal was relaxed beforehand in r²SCAN+rVV10 in VASP. The learned potential PET-MAD ranked its faces and endings, and with D3 chose the arrangement, and but for magnetic metals and some other magnets set the film's thinning and inner displacements and each slab's far face, which DFT holds as they are. r²SCAN+rVV10 in our DFT code (PAW, 480 eV, dipole correction) relaxed up to 6 Å on each side of the interface, and the same atoms of each slab alone, for up to three pairs of endings. The values are those of the pair with the highest work of separation less the cost of its two cuts, which is the potential's less what the bare slabs gain in DFT. Band edges are those of the unstrained bulk crystals in HSE06, plus any spin–orbit shift, lined up by the atoms' potentials in each slab's middle, and followed to the interface along any field there. The spin–orbit shifts of LaN and Bi₂GeTe₄ are HSE06's own, on that build. They're how far the whole zone's edges move, against the mean potential, when the coupling is turned on.", "check_against_measurements": {"summary": "The valence offsets were compared with published measurements on 103 pairs, whatever face was measured, and the conduction offsets on 40, many of them derived from measured gaps. They were 0.91 and 0.93 eV off (root mean square). Half of the valence offsets were within 0.38 eV, but 19 missed by over 1 eV, and the worst by 3.9 eV. Sorted afterwards, those with a face that is said to be made neutral by a partly filled plane, or with a warning of a field, did no better than predicting no change, and those with a gap of over 6 eV were about 1.2 eV off. The work and the dipole are unchecked. About a fifth of the library was added after this comparison: most of its magnets, ordered alloys and semimetals, every crystal of over 24 atoms, and those with Pr, Nd or a noble gas.", "properties": {"valence offset": {"bar": "missed, with a mean error in a change of 0.92 eV, against a bar of 0.35 and 1.76 for predicting no change", "least_change_taken_as_resolved": "0.95 eV"}, "conduction offset": {"bar": "missed, with a mean error in a change of 0.70 eV, against a bar of 0.35 and 1.42 for predicting no change", "least_change_taken_as_resolved": "0.95 eV"}}}, "known_limit": "Our DFT code often warns that a k-mesh, which is shifted off Γ, lacks the crystal's symmetry. For 107 bulk crystals with that warning, the HSE06 gaps were within 0.1 eV of VASP's. Its effect on the slabs is untested.", "warnings": ["Nothing tests how far the two crystals would react in time, or whether this interface could be grown. Other faces, endings or oxygen contents can give very different values."], "caution": "Some of these results are doubtful; see the notes after them.", "substrate": {"formula": "LaN", "space_group": "Fm-3m", "lattice_lengths_A": [5.29, 5.29, 5.29], "face": "(100)", "cells_in_the_ending": 1, "outer_planes_before_relaxing": "LaN, LaN at 2.6 Å", "on_the_relaxed_bare_face": "each element's outermost atom lies at a depth of 0.0 Å for La and 0.2 Å for N", "hse06_gap_eV": 0.61, "r2scan_rvv10_gap_without_spin_orbit_coupling_eV": 0.13, "spin_orbit_coupling_included": true, "bare_ionisation_energy_eV": 3.38, "bare_electron_affinity_eV": 2.78}, "film": {"formula": "Bi2GeTe4", "space_group": "R-3m", "lattice_lengths_A": [4.333, 4.333, 42.277], "face": "(0001)", "cells_in_the_ending": 1, "outer_planes_before_relaxing": "Te, Bi at 1.7 Å", "on_the_relaxed_bare_face": "each element's outermost atom lies at a depth of 0.0 Å for Te, 1.7 Å for Bi and 5.4 Å for Ge", "note": "The lattice lengths are the unstrained crystal's, and the bare levels the strained film's.", "hse06_gap_eV": 0.11, "r2scan_rvv10_gap_without_spin_orbit_coupling_eV": 0.88, "spin_orbit_coupling_included": true, "bare_ionisation_energy_eV": 5.17, "bare_electron_affinity_eV": 5.06}, "fit": "5 cells of Bi₂GeTe₄(0001) on 6 of LaN(100), with [10-10] along [011], in 84.0 Å² and 178 atoms; the film is strained by +3.6% and −0.3% in the plane and −1.1% along its normal", "values": {"valence_offset_eV": -0.16, "conduction_offset_eV": -0.66, "work_of_separation_J_per_m2": 0.65, "shortest_distance_across_A": 2.12, "interface_dipole_eV": 1.63, "alignment": "a broken gap (type III), with the lower conduction edge in Bi₂GeTe₄ and the higher valence edge in LaN"}, "standard_errors": {}, "definitions": {"valence_offset_eV": "The film's valence edge less the substrate's.", "conduction_offset_eV": "The film's conduction edge less the substrate's.", "work_of_separation_J_per_m2": "The energy to part the interface into two relaxed slabs, with the film still strained.", "shortest_distance_across_A": "The shortest distance between an atom of the substrate and one of the film.", "interface_dipole_eV": "How far joining raises the film's levels against the substrate's, from where a common vacuum level puts them."}, "search": ["the learned potential PET-MAD, with D3's dispersion, relaxed 32 placings, and has a work of separation of 0.79 J/m² for this one", "LaN ends, before relaxing and in one cell of its face, in LaN, LaN at 2.6 Å", "Bi₂GeTe₄ ends, before relaxing and in one cell of its face, in Te, Bi at 1.7 Å"], "other_endings": [], "bonding": "shortest distance across 2.12 Å (Te–N, the film's atom first); contacts within 1.17 times their covalent radii and 0.7 Å of both atoms' shortest: Te–N 1.2 per nm² at 2.12 Å, Te–La 9.5 per nm² at 3.52–3.75 Å", "structure": {"cell_A": [[-7.481, 0.0, 0.0], [-3.741, -11.222, 0.0], [0.0, 0.0, 64.0]], "symbols": "La N La N La N La N La N La N La N La N La N La N La N La N La N La N La N La N La N La N La N La N La N La N La N La N La N La N La N La N La N La N La N La N La N La N La N La N La N La N La N La N La N La N La N La N La N La N La N La N La N La N La N La N La N La N Te Bi Te Ge Te Bi Te Te Bi Te Ge Te Bi Te Te Bi Te Ge Te Bi Te Te Bi Te Ge Te Bi Te Te Bi Te Ge Te Bi Te Te Bi Te Ge Te Bi Te Te Bi Te Ge Te Bi Te Te Bi Te Ge Te Bi Te Te Bi Te Ge Te Bi Te Te Bi Te Ge Te Bi Te", "substrate_atoms": 108, "positions_from_the_learned_potential_A": [[-7.48, -7.48, 7.7], [-5.62, -5.62, 7.8], [-5.61, -5.61, 10.23], [-7.48, -7.48, 10.15], [-7.48, -7.48, 12.82], [-5.61, -5.61, 12.82], [-5.61, -5.61, 15.47], [-7.48, -7.48, 15.47], [-7.48, -7.48, 18.11], [-5.61, -5.61, 18.11], [-5.61, -5.61, 20.76], [-7.48, -7.48, 20.76], [-7.48, -7.48, 23.4], [-5.61, -5.61, 23.4], [-5.64, -5.61, 26.0], [-7.48, -7.47, 26.02], [-7.54, -7.46, 28.63], [-5.43, -5.73, 28.37], [-7.48, -3.74, 7.7], [-5.62, -1.88, 7.8], [-5.61, -1.87, 10.23], [-7.48, -3.74, 10.15], [-7.48, -3.74, 12.82], [-5.61, -1.87, 12.82], [-5.61, -1.87, 15.47], [-7.48, -3.74, 15.47], [-7.48, -3.74, 18.11], [-5.61, -1.87, 18.11], [-5.61, -1.87, 20.76], [-7.48, -3.74, 20.76], [-7.48, -3.74, 23.4], [-5.61, -1.87, 23.4], [-5.62, -1.88, 26.01], [-7.49, -3.73, 26.02], [-7.58, -3.69, 28.61], [-5.43, -1.96, 28.39], [-3.74, -7.48, 7.7], [-1.88, -5.62, 7.8], [-9.35, -5.61, 10.23], [-3.74, -7.48, 10.15], [-3.74, -7.48, 12.82], [-1.87, -5.61, 12.82], [-9.35, -5.61, 15.47], [-3.74, -7.48, 15.47], [-3.74, -7.48, 18.11], [-1.87, -5.61, 18.11], [-9.35, -5.61, 20.76], [-3.74, -7.48, 20.76], [-3.74, -7.48, 23.4], [-9.35, -5.61, 23.4], [-1.89, -5.61, 26.0], [-3.73, -7.48, 26.01], [-3.79, -7.51, 28.58], [-9.18, -5.53, 28.39], [-3.74, -3.74, 7.7], [-1.88, -1.88, 7.8], [-1.87, -1.87, 10.23], [-3.74, -3.74, 10.15], [-3.74, -3.74, 12.82], [-1.87, -1.87, 12.82], [-1.87, -1.87, 15.47], [-3.74, -3.74, 15.47], [-3.74, -3.74, 18.11], [-1.87, -1.87, 18.11], [-1.87, -1.87, 20.76], [-3.74, -3.74, 20.76], [-3.74, -3.74, 23.4], [-1.87, -1.87, 23.4], [-1.9, -1.87, 26.0], [-3.75, -3.75, 26.02], [-3.84, -3.79, 28.62], [-1.69, -1.75, 28.37], [-7.48, -11.22, 7.7], [-5.62, -9.36, 7.8], [-5.61, -9.35, 10.23], [-7.48, -11.22, 10.15], [-7.48, -11.22, 12.82], [-5.61, -9.35, 12.82], [-5.61, -9.35, 15.47], [-3.74, 0.0, 15.47], [-3.74, 0.0, 18.11], [-5.61, -9.35, 18.11], [-5.61, -9.35, 20.76], [-3.74, 0.0, 20.76], [-3.74, 0.0, 23.4], [-5.61, -9.35, 23.4], [-5.63, -9.35, 25.99], [-3.74, -0.0, 26.03], [-3.79, -0.01, 28.63], [-5.46, -9.36, 28.33], [-11.22, -11.22, 7.7], [-9.36, -9.36, 7.8], [-9.35, -9.35, 10.23], [-3.74, -11.22, 10.15], [-11.22, -11.22, 12.82], [-9.35, -9.35, 12.82], [-9.35, -9.35, 15.47], [0.0, 0.0, 15.47], [0.0, 0.0, 18.11], [-9.35, -9.35, 18.11], [-9.35, -9.35, 20.76], [-11.22, -11.22, 20.76], [0.0, 0.0, 23.4], [-9.35, -9.35, 23.4], [-9.35, -9.35, 26.0], [-11.21, -11.21, 26.01], [-3.79, -11.2, 28.57], [-9.16, -9.35, 28.38], [-6.88, -2.6, 56.3], [-5.67, -9.33, 54.59], [-0.72, -0.35, 52.52], [-7.01, -2.6, 50.89], [-5.77, -9.33, 49.25], [-0.79, -0.36, 47.18], [-7.05, -2.6, 45.47], [-1.97, -2.6, 42.37], [-0.75, -0.36, 40.66], [-6.99, -2.6, 38.6], [-5.76, -0.36, 36.96], [-0.85, -0.34, 35.29], [-7.03, -2.66, 33.26], [-5.87, -0.36, 31.56], [-3.14, -4.84, 56.3], [-5.67, -0.36, 54.59], [-4.46, -2.6, 52.52], [-3.27, -4.85, 50.89], [-5.77, -0.36, 49.25], [-4.53, -2.6, 47.18], [-3.31, -4.85, 45.47], [-5.71, -4.85, 42.37], [-4.49, -2.6, 40.66], [-3.25, -4.84, 38.6], [-2.02, -2.6, 36.96], [-4.57, -2.56, 35.22], [-3.29, -4.79, 33.26], [-2.16, -2.64, 31.46], [-3.14, -9.33, 56.3], [-5.67, -4.85, 54.59], [-4.46, -7.09, 52.52], [-3.27, -9.33, 50.89], [-5.77, -4.85, 49.25], [-4.53, -7.09, 47.18], [-3.31, -9.34, 45.47], [-5.71, -9.33, 42.37], [-4.49, -7.09, 40.66], [-3.25, -9.33, 38.6], [-9.5, -7.09, 36.96], [-4.59, -7.1, 35.29], [-3.33, -9.34, 33.24], [-9.61, -7.1, 31.57], [-6.88, -7.09, 56.3], [-1.93, -2.6, 54.59], [-8.2, -4.84, 52.52], [-7.01, -7.09, 50.89], [-2.03, -2.6, 49.25], [-8.27, -4.85, 47.18], [-7.05, -7.09, 45.47], [-9.45, -7.09, 42.37], [-8.23, -4.85, 40.66], [-6.99, -7.09, 38.6], [-5.76, -4.85, 36.96], [-8.32, -4.88, 35.22], [-6.99, -7.17, 33.26], [-5.9, -4.82, 31.47], [-3.14, -0.35, 56.3], [-9.41, -7.09, 54.59], [-8.2, -9.33, 52.52], [-3.27, -0.36, 50.89], [-9.51, -7.09, 49.25], [-8.27, -9.33, 47.18], [-3.31, -0.36, 45.47], [-5.71, -0.36, 42.37], [-8.23, -9.34, 40.66], [-3.25, -0.36, 38.6], [-5.76, -9.33, 36.96], [-8.34, -9.34, 35.2], [-3.25, -0.3, 33.26], [-5.87, -9.33, 31.24]], "relaxed_positions_A": [[-7.48, -7.48, 7.7], [-5.62, -5.62, 7.8], [-5.61, -5.61, 10.23], [-7.48, -7.48, 10.15], [-7.48, -7.48, 12.82], [-5.61, -5.61, 12.82], [-5.61, -5.61, 15.47], [-7.48, -7.48, 15.47], [-7.48, -7.48, 18.11], [-5.61, -5.61, 18.11], [-5.61, -5.61, 20.76], [-7.48, -7.48, 20.76], [-7.48, -7.48, 23.4], [-5.61, -5.61, 23.4], [-5.65, -5.61, 26.07], [-7.46, -7.48, 26.14], [-7.59, -7.43, 28.68], [-5.39, -5.66, 28.45], [-7.48, -3.74, 7.7], [-5.62, -1.88, 7.8], [-5.61, -1.87, 10.23], [-7.48, -3.74, 10.15], [-7.48, -3.74, 12.82], [-5.61, -1.87, 12.82], [-5.61, -1.87, 15.47], [-7.48, -3.74, 15.47], [-7.48, -3.74, 18.11], [-5.61, -1.87, 18.11], [-5.61, -1.87, 20.76], [-7.48, -3.74, 20.76], [-7.48, -3.74, 23.4], [-5.61, -1.87, 23.4], [-5.64, -1.9, 26.05], [-7.5, -3.75, 26.13], [-7.61, -3.72, 28.7], [-5.53, -1.9, 28.44], [-3.74, -7.48, 7.7], [-1.88, -5.62, 7.8], [-9.35, -5.61, 10.23], [-3.74, -7.48, 10.15], [-3.74, -7.48, 12.82], [-1.87, -5.61, 12.82], [-9.35, -5.61, 15.47], [-3.74, -7.48, 15.47], [-3.74, -7.48, 18.11], [-1.87, -5.61, 18.11], [-9.35, -5.61, 20.76], [-3.74, -7.48, 20.76], [-3.74, -7.48, 23.4], [-9.35, -5.61, 23.4], [-1.9, -5.58, 26.05], [-3.75, -7.51, 26.16], [-3.72, -7.38, 28.67], [-9.27, -5.58, 28.44], [-3.74, -3.74, 7.7], [-1.88, -1.88, 7.8], [-1.87, -1.87, 10.23], [-3.74, -3.74, 10.15], [-3.74, -3.74, 12.82], [-1.87, -1.87, 12.82], [-1.87, -1.87, 15.47], [-3.74, -3.74, 15.47], [-3.74, -3.74, 18.11], [-1.87, -1.87, 18.11], [-1.87, -1.87, 20.76], [-3.74, -3.74, 20.76], [-3.74, -3.74, 23.4], [-1.87, -1.87, 23.4], [-1.91, -1.87, 26.07], [-3.76, -3.72, 26.13], [-3.87, -3.76, 28.7], [-1.65, -1.82, 28.45], [-7.48, -11.22, 7.7], [-5.62, -9.36, 7.8], [-5.61, -9.35, 10.23], [-7.48, -11.22, 10.15], [-7.48, -11.22, 12.82], [-5.61, -9.35, 12.82], [-5.61, -9.35, 15.47], [-3.74, 0.0, 15.47], [-3.74, 0.0, 18.11], [-5.61, -9.35, 18.11], [-5.61, -9.35, 20.76], [-3.74, 0.0, 20.76], [-3.74, 0.0, 23.4], [-5.61, -9.35, 23.4], [-5.63, -9.35, 26.1], [-3.72, 0.01, 26.14], [-3.85, -0.05, 28.68], [-5.52, -9.35, 28.61], [-11.22, -11.22, 7.7], [-9.36, -9.36, 7.8], [-9.35, -9.35, 10.23], [-3.74, -11.22, 10.15], [-11.22, -11.22, 12.82], [-9.35, -9.35, 12.82], [-9.35, -9.35, 15.47], [0.0, 0.0, 15.47], [0.0, 0.0, 18.11], [-9.35, -9.35, 18.11], [-9.35, -9.35, 20.76], [-11.22, -11.22, 20.76], [0.0, 0.0, 23.4], [-9.35, -9.35, 23.4], [-9.36, -9.35, 26.08], [-11.23, -11.19, 26.16], [-3.72, -11.32, 28.67], [-9.11, -9.35, 28.46], [-6.87, -2.61, 56.39], [-5.66, -9.34, 54.68], [-0.71, -0.36, 52.61], [-7.0, -2.61, 50.98], [-5.76, -9.34, 49.34], [-0.78, -0.37, 47.27], [-7.04, -2.61, 45.56], [-1.96, -2.61, 42.46], [-0.74, -0.37, 40.75], [-6.98, -2.61, 38.69], [-5.75, -0.37, 37.05], [-0.83, -0.36, 35.46], [-7.0, -2.68, 33.44], [-5.81, -0.34, 31.78], [-3.13, -4.85, 56.39], [-5.66, -0.37, 54.68], [-4.45, -2.61, 52.61], [-3.26, -4.86, 50.98], [-5.76, -0.37, 49.34], [-4.52, -2.61, 47.27], [-3.3, -4.86, 45.56], [-5.7, -4.85, 42.46], [-4.48, -2.61, 40.75], [-3.24, -4.85, 38.69], [-2.01, -2.61, 37.05], [-4.56, -2.62, 35.43], [-3.25, -4.78, 33.44], [-2.13, -2.59, 31.67], [-3.13, -9.34, 56.39], [-5.66, -4.86, 54.68], [-4.45, -7.1, 52.61], [-3.26, -9.34, 50.98], [-5.76, -4.86, 49.34], [-4.52, -7.1, 47.27], [-3.3, -9.35, 45.56], [-5.7, -9.34, 42.46], [-4.48, -7.1, 40.75], [-3.24, -9.34, 38.69], [-9.49, -7.1, 37.05], [-4.57, -7.11, 35.45], [-3.45, -9.34, 33.33], [-9.56, -7.13, 31.77], [-6.87, -7.1, 56.39], [-1.92, -2.61, 54.68], [-8.2, -4.85, 52.61], [-7.0, -7.1, 50.98], [-2.02, -2.61, 49.34], [-8.26, -4.85, 47.27], [-7.04, -7.1, 45.56], [-9.44, -7.1, 42.46], [-8.22, -4.86, 40.75], [-6.98, -7.1, 38.69], [-5.75, -4.86, 37.05], [-8.3, -4.85, 35.43], [-6.9, -7.37, 33.35], [-5.87, -4.87, 31.68], [-3.13, -0.36, 56.39], [-9.41, -7.1, 54.68], [-8.2, -9.34, 52.61], [-3.26, -0.37, 50.98], [-9.5, -7.1, 49.34], [-8.26, -9.34, 47.27], [-3.3, -0.37, 45.56], [-5.7, -0.37, 42.46], [-8.22, -9.34, 40.75], [-3.24, -0.37, 38.69], [-5.75, -9.34, 37.05], [-8.32, -9.34, 35.38], [-3.16, -0.09, 33.35], [-5.68, -9.35, 30.73]], "largest_force_eV_per_A": 0.021}, "notes_on_the_results": {"warnings": ["Spin–orbit coupling may close or invert Bi₂GeTe₄'s gap, so its edges may be out by a few tenths of an eV.", "The gap is broken only by edges that were corrected afterwards, with no charge allowed to follow.", "The comparison with measurements had no search of the whole zone, and took every spin–orbit shift from r²SCAN, so it doesn't test how the edges of LaN and Bi₂GeTe₄ are found here."]}, "run_times": ["structure search with the learned potential PET-MAD and D3 (178 atoms): 234 s on 16 vCPUs (AMD EPYC).", "r²SCAN+rVV10 potentials and edges of a bulk crystal in our DFT code, 2 runs (2 to 7 atoms): 3 to 7 s each on 16 vCPUs (AMD EPYC).", "HSE06 band edges of a bulk crystal in our DFT code, 2 runs (2 to 7 atoms): 4 to 14 s each on 16 vCPUs (AMD EPYC).", "r²SCAN+rVV10 relaxation of a slab in our DFT code, 4 runs (70 to 178 atoms): 85 to 3,710 s each on 16 vCPUs (Intel Xeon).", "r²SCAN+rVV10 single point of a slab in our DFT code, 3 runs (70 to 178 atoms): 71 to 1,353 s each on 16 vCPUs (Intel Xeon).", "HSE06 band edges of LaN, at listed points and over the zone, in our DFT code (2 atoms): 12 s on 16 vCPUs (Intel Xeon).", "HSE06 band edges of LaN over the zone, without and with spin–orbit coupling, each started from r²SCAN, in our DFT code (2 atoms): 69 s on 16 vCPUs (Intel Xeon).", "HSE06 band edges of Bi₂GeTe₄, at listed points and over the zone, in our DFT code (7 atoms): 21 s on 16 vCPUs (Intel Xeon).", "HSE06 band edges of Bi₂GeTe₄ over the zone, without and with spin–orbit coupling, each started from r²SCAN, in our DFT code (7 atoms): 93 s on 16 vCPUs (Intel Xeon)."]}